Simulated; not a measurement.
{"material": "amorphous Ge₃₃Sb₁₃S₄₂.₁Se₁₁.₉", "family": "chalcogenide glasses", "design": {"Ge": 33, "As": 0, "Sb": 13, "Si": 0, "Ga": 0, "chalcogens": {"S": 78, "Se": 22}}, "nominal_atomic_percent": {"Ge": 33, "Sb": 13, "S": 42.12, "Se": 11.88}, "method": "One small cell of this glass, which a learned potential quenched from the melt. r²SCAN-D3 in the DFT code relaxed the atoms without spin, in a cell whose volume the potential had set, and HSE06 was run on the result. A gap lies between a cell's highest filled and lowest empty levels at Γ. The gap without tail states leaves about four orbitals per hundred atoms out of each band. The formation energy is from the elements' crystals, with no correction. The quench is many orders of magnitude faster than any real melt's, and the glass has no hydrogen or pores, so a deposited film may be denser or lighter. This composition may crystallise or unmix when it is really melted. In tests r²SCAN-D3 lowered the potential's resting cells by 20 to 75 meV/atom, so the potential's structures are approximate.", "check_against_measurements": "None of these values has been checked against measurements.", "atoms_in_the_cell": {"Ge": 26, "S": 33, "Sb": 10, "Se": 9}, "shows_crystalline_order": false, "formation_energy_ev_per_atom": -0.185, "r2scan_gap_ev": 0.405, "r2scan_gap_without_tail_states_ev": 1.651, "hse06_gap_ev": 0.616, "hse06_gap_without_tail_states_ev": 2.061, "relaxation": {"converged": true, "steps": 11, "energy_change_ev": -2.749, "largest_force_left_ev_per_angstrom": 0.053}, "structure_from_the_learned_potential": {"cubic_cell_side_angstrom": 12.793, "positions_angstrom": {"Ge": [[12.269, 2.897, 8.633], [4.417, 8.527, 2.638], [2.139, 0.556, 8.801], [9.566, 11.076, 1.928], [10.656, 5.14, 11.616], [4.518, 6.298, 12.783], [5.446, 3.207, 4.741], [0.229, 10.185, 10.291], [11.694, 5.256, 4.193], [3.576, 12.391, 1.479], [2.972, 5.712, 6.338], [8.133, 11.076, 12.649], [1.631, 9.43, 7.516], [7.231, 5.412, 9.889], [11.136, 0.234, 10.88], [6.043, 0.512, 2.342], [11.12, 5.015, 7.659], [2.057, 9.939, 3.629], [7.969, 9.347, 8.227], [2.761, 3.162, 6.742], [6.73, 5.163, 7.327], [5.139, 11.237, 7.435], [12.273, 3.321, 12.322], [7.707, 11.432, 5.2], [8.992, 5.939, 6.592], [7.911, 0.213, 9.058]], "S": [[0.353, 12.134, 11.376], [9.386, 11.563, 10.728], [9.024, 3.93, 10.313], [5.81, 9.124, 7.266], [3.4, 2.317, 4.748], [9.144, 2.58, 6.192], [0.074, 9.509, 4.501], [5.71, 12.368, 5.585], [0.779, 3.126, 10.47], [3.731, 8.943, 4.739], [9.443, 5.796, 4.279], [5.84, 11.934, 9.419], [2.509, 9.084, 1.603], [6.129, 2.888, 2.574], [12.568, 6.244, 2.413], [4.997, 8.272, 11.854], [5.27, 5.479, 5.41], [2.333, 5.786, 0.033], [11.57, 3.042, 3.911], [10.968, 1.07, 8.842], [0.84, 1.897, 7.036], [2.299, 9.207, 9.955], [9.536, 9.049, 2.913], [2.091, 12.193, 3.521], [6.112, 9.948, 2.291], [12.399, 10.443, 8.192], [2.896, 11.571, 7.213], [10.687, 1.654, 12.531], [3.699, 6.293, 8.429], [8.189, 7.411, 10.423], [9.256, 8.183, 6.632], [12.621, 5.856, 6.139], [11.751, 11.568, 1.757]], "Sb": [[7.331, 8.349, 12.602], [7.467, 8.95, 4.21], [7.964, 3.295, 12.615], [6.815, 2.471, 7.029], [11.442, 6.978, 9.752], [12.294, 11.878, 4.115], [9.083, 3.194, 3.824], [0.981, 2.51, 1.724], [1.994, 5.17, 2.427], [1.774, 6.716, 9.916]], "Se": [[9.235, 5.36, 0.774], [4.034, 2.196, 8.492], [5.673, 4.497, 11.596], [9.008, 11.554, 7.2], [5.288, 6.351, 2.246], [3.048, 1.695, 0.395], [8.645, 0.012, 3.444], [11.801, 8.745, 11.694], [6.601, 0.142, 12.709]]}}, "structure_relaxed_by_dft": {"cubic_cell_side_angstrom": 12.793, "positions_angstrom": {"Ge": [[12.155, 2.792, 8.516], [4.482, 8.554, 2.513], [2.476, 0.604, 8.757], [9.569, 10.903, 1.934], [10.967, 5.206, 11.688], [4.669, 6.204, 0.022], [5.261, 3.082, 4.764], [0.239, 10.223, 10.45], [11.765, 5.349, 4.386], [3.5, 12.193, 1.053], [2.312, 5.748, 5.891], [8.186, 11.045, 12.613], [1.552, 9.472, 7.518], [7.437, 5.464, 9.9], [11.075, 0.202, 10.951], [6.094, 0.25, 2.304], [11.043, 5.115, 7.972], [2.085, 10.025, 3.447], [7.817, 9.412, 8.356], [2.435, 3.229, 6.494], [6.284, 5.342, 7.283], [4.937, 11.197, 7.239], [12.472, 3.282, 12.261], [7.601, 11.335, 5.206], [8.83, 5.789, 6.677], [7.492, 0.475, 8.847]], "S": [[0.382, 12.277, 11.327], [9.573, 11.336, 10.806], [9.358, 3.958, 10.537], [5.71, 9.128, 7.2], [3.222, 2.184, 4.613], [8.98, 2.36, 6.078], [0.192, 9.774, 4.587], [5.608, 12.301, 5.385], [0.78, 3.045, 10.299], [3.685, 8.891, 4.571], [9.436, 5.641, 4.339], [5.493, 12.144, 9.167], [2.556, 9.0, 1.466], [6.424, 2.786, 2.883], [0.012, 6.409, 2.753], [5.046, 8.135, 11.773], [4.986, 5.28, 5.24], [2.499, 5.607, 0.114], [11.92, 3.157, 4.273], [10.793, 1.037, 8.914], [0.827, 1.636, 7.111], [2.303, 9.397, 9.943], [9.574, 8.935, 3.021], [2.379, 12.196, 3.062], [6.177, 9.955, 2.179], [12.239, 10.224, 8.383], [2.735, 11.633, 6.989], [10.786, 1.668, 12.638], [3.014, 6.446, 8.003], [8.32, 7.446, 10.529], [9.051, 8.137, 6.638], [12.435, 6.086, 6.406], [11.667, 11.578, 1.798]], "Sb": [[7.361, 8.363, 12.698], [7.524, 8.786, 4.367], [8.382, 3.378, 0.003], [6.575, 2.556, 7.044], [11.616, 7.19, 9.927], [11.998, 12.004, 4.177], [9.357, 3.05, 3.844], [1.077, 2.408, 1.674], [2.124, 5.004, 2.527], [1.819, 6.842, 10.067]], "Se": [[9.6, 5.505, 0.877], [3.959, 2.631, 8.261], [5.908, 4.427, 11.71], [8.762, 11.696, 7.225], [5.485, 6.358, 2.223], [3.287, 1.841, 0.535], [8.596, 12.605, 3.401], [12.155, 8.773, 12.061], [6.937, 0.297, 12.686]]}}, "run_times": ["a learned potential's quench at 0.5 K/ps in LAMMPS, 4 melts to a run, 4 runs (399 to 401 atoms): 6,506 to 8,489 s each on 4 vCPUs (AMD EPYC).", "a learned potential's quench of 6 small cells in LAMMPS (78 atoms): 281 s on 4 vCPUs (AMD EPYC).", "r²SCAN-D3 relaxation, 6 runs (78 to 79 atoms): 89 to 433 s each on 16 vCPUs (AMD EPYC).", "r²SCAN-D3 single point, 6 runs (78 to 79 atoms): 8 to 15 s each on 16 vCPUs (AMD EPYC).", "HSE06 single point, 6 runs (78 to 79 atoms): 20 to 29 s each on 16 vCPUs (AMD EPYC)."]}